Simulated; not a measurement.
{"material": "Pnma HfSi(210) on R-3c Ga₂O₃(01-12)", "family": "metals on semiconductors and insulators", "design": {"substrate": "Ga2O3 R-3c", "film": "HfSi", "fit": 1}, "method": "One abrupt interface between two stoichiometric slabs in vacuum, at 0 K, with the film strained to the substrate. Indices are on the axes of each space group's standard setting. Each crystal was relaxed beforehand in r²SCAN+rVV10 in VASP. The learned potential PET-MAD ranked its faces and endings, and with D3 chose the arrangement, and but for magnetic metals and some other magnets set the film's thinning and inner displacements and each slab's far face, which DFT holds as they are. r²SCAN+rVV10 in our DFT code (PAW, 480 eV, dipole correction) relaxed up to 6 Å on each side of the interface, and the same atoms of each slab alone, for up to three pairs of endings. The values are those of the pair with the highest work of separation less the cost of its two cuts, which is the potential's less what the bare slabs gain in DFT. Band edges are those of the unstrained bulk crystals in HSE06, plus any spin–orbit shift from r²SCAN in VASP, lined up by the atoms' potentials in each slab's middle, and followed to the interface along any field there.", "check_against_measurements": {"summary": "The barriers were compared with published measurements on 249 pairs, whatever face was measured and with a pair's two barriers related by its measured gap, and were 0.45 eV off for electrons and 0.53 for holes (root mean square), with the largest misses on wide gaps. Their differences between two substrates under one metal beat predicting none, though for electrons only narrowly without the gaps of over 5 eV, but those between two metals on one substrate didn't: they were 0.44 eV off against 0.38, though 70% of those measured at 0.2 eV or more had the right sign. The works were compared with those of 62 pairs, mostly from liquid drops on ceramics or glass and then raised by 28% (the median by which the solid metals' calculated surface energies exceed their liquids' measured surface tensions), and were 0.76 J/m² too high on average, most of all on nitrides, SiC and diamond, and their differences were worse than predicting none (1.04 against 0.54 J/m²). The dipole is unchecked. Where two metals' barriers were calculated to differ by 0.65 eV or more, the measured difference was typically a third of that, so a ranking of metals is the calculation's, and may not hold in real contacts. The 25 electron barriers that were calculated at 0.6 eV or less, with 1.5 eV or more for holes, were 0.5 eV too low on average. About a fifth of the library was added after this comparison: most of its magnets, ordered alloys and semimetals, every crystal of over 24 atoms, and those with Pr, Nd or a noble gas. Eleven electron barriers with those metals, seven of them Cr's, were then 0.77 eV off, or 0.43 without Cr on BN, which was 2.2 eV too low. Three more were stopped unfinished.", "properties": {"electron barrier": {"bar": "missed, with an error in a change of substrate of 0.63 eV, against a bar of 0.40 and 1.31 for predicting no change", "least_change_taken_as_resolved": "0.65 eV"}, "hole barrier": {"bar": "missed, with an error in a change of substrate of 0.80 eV, against a bar of 0.40 and 1.71 for predicting no change", "least_change_taken_as_resolved": "0.8 eV"}}, "failed": {"a barrier's change between two metals on one substrate": "an error of 0.44 eV, against a bar of 0.40 and 0.38 for predicting no change", "work of separation": "an error in a change of 1.04 J/m², against a bar of 0.45 and 0.54 for predicting no change"}}, "known_limit": "Against measurements of liquid metals on crystals with a gap, this method's works of separation did worse than predicting no change. They are those of ideal, clean faces, and can be many times the measured ones, above all on diamond, SiC and nitrides. Our DFT code often warns that a k-mesh, which is shifted off Γ, lacks the crystal's symmetry. For 107 bulk crystals with that warning, the HSE06 gaps were within 0.1 eV of VASP's. Its effect on the slabs is untested.", "warnings": ["Nothing tests how far the two crystals would react in time, or whether this interface could be grown. Other faces, endings or oxygen contents can give very different values."], "caution": "Some of these results are doubtful; see the notes after them.", "substrate": {"formula": "Ga2O3", "space_group": "R-3c", "lattice_lengths_A": [4.985, 4.985, 13.421], "face": "(01-12)", "cells_in_the_ending": 1, "outer_planes_before_relaxing": "O₂, Ga₂ at 0.3 Å, O₂ at 1.1 Å, Ga₂ at 1.9 Å", "on_the_relaxed_bare_face": "each element's outermost atom lies at a depth of 0.0 Å for O and 0.4 Å for Ga", "hse06_gap_eV": 4.63, "r2scan_rvv10_gap_without_spin_orbit_coupling_eV": 3.53, "spin_orbit_coupling_included": true, "bare_ionisation_energy_eV": 8.15, "bare_electron_affinity_eV": 3.52}, "film": {"formula": "HfSi", "space_group": "Pnma", "lattice_lengths_A": [6.853, 3.761, 5.218], "face": "(210)", "cells_in_the_ending": 1, "outer_planes_before_relaxing": "Hf₂Si₂, Hf₂Si₂ at 0.8 Å, Hf₂Si₂ at 2.6 Å", "on_the_relaxed_bare_face": "each element's outermost atom lies at a depth of 0.0 Å for Si and 0.4 Å for Hf", "note": "The lattice lengths are the unstrained crystal's, and the bare levels the strained film's.", "bare_work_function_eV": 4.25}, "fit": "1 cell of HfSi(210) on 2 of Ga₂O₃(01-12), with [001] along [01-1-1], in 53.0 Å² and 140 atoms; the film is strained by +1.9% and −2.0% in the plane and +0.0% along its normal", "values": {"electron_barrier_eV": 0.36, "hole_barrier_eV": 4.27, "work_of_separation_J_per_m2": 1.91, "shortest_distance_across_A": 2.15, "interface_dipole_eV": 0.36}, "standard_errors": {}, "definitions": {"electron_barrier_eV": "The substrate's conduction edge less the Fermi level.", "hole_barrier_eV": "The Fermi level less the substrate's valence edge.", "work_of_separation_J_per_m2": "The energy to part the interface into two relaxed slabs, with the film still strained.", "shortest_distance_across_A": "The shortest distance between an atom of the substrate and one of the film.", "interface_dipole_eV": "How far joining raises the film's levels against the substrate's, from where a common vacuum level puts them."}, "search": ["the learned potential PET-MAD, with D3's dispersion, relaxed 32 placings, and has a work of separation of 2.33 J/m² for this one", "Ga₂O₃ ends, before relaxing and in one cell of its face, in O₂, Ga₂ at 0.3 Å, O₂ at 1.1 Å, Ga₂ at 1.9 Å", "HfSi ends, before relaxing and in one cell of its face, in Hf₂Si₂, Hf₂Si₂ at 0.8 Å, Hf₂Si₂ at 2.6 Å"], "other_endings": [], "bonding": "shortest distance across 2.15 Å (Hf–O, the film's atom first); contacts within 1.17 times their covalent radii and 0.7 Å of both atoms' shortest: Hf–O 9.4 per nm² at 2.15–2.43 Å, Si–Ga 5.7 per nm² at 2.38–2.71 Å", "structure": {"cell_A": [[0.0, 5.32, 0.0], [-9.971, 0.0, 0.0], [0.0, 0.0, 43.2]], "symbols": "O O Ga Ga O O Ga Ga O O O O Ga Ga O O Ga Ga O O O O Ga Ga O O Ga Ga O O O O Ga Ga O O Ga Ga O O O O Ga Ga O O Ga Ga O O O O Ga Ga O O Ga Ga O O O O Ga Ga O O Ga Ga O O O O Ga Ga O O Ga Ga O O O O Ga Ga O O Ga Ga O O O O Ga Ga O O Ga Ga O O Si Si Hf Hf Hf Hf Si Si Si Si Hf Hf Hf Hf Si Si Si Si Hf Hf Hf Hf Si Si Si Si Hf Hf Hf Hf Si Si Si Si Hf Hf Hf Hf Si Si", "substrate_atoms": 100, "positions_from_the_learned_potential_A": [[-4.25, 3.52, 6.83], [-3.22, 0.87, 6.83], [-2.67, 2.64, 7.25], [-9.79, 5.3, 7.25], [-0.96, 1.43, 7.82], [-1.53, 4.09, 7.82], [-0.04, 2.93, 8.63], [-2.45, 0.27, 8.63], [-3.27, 2.19, 9.06], [-4.2, 4.85, 9.06], [-1.72, 0.43, 10.41], [-0.77, 3.09, 10.41], [-9.97, 4.99, 10.78], [-2.49, 2.33, 10.79], [-3.47, 3.79, 11.54], [-4.01, 1.13, 11.54], [-2.49, 5.26, 12.31], [-0.0, 2.6, 12.31], [-0.76, 4.5, 12.64], [-1.74, 1.84, 12.64], [-4.23, 2.76, 14.07], [-3.25, 0.1, 14.07], [-2.49, 2.0, 14.41], [-0.0, 4.66, 14.41], [-0.98, 0.81, 15.17], [-1.51, 3.47, 15.17], [-0.0, 2.28, 15.94], [-2.49, 4.94, 15.94], [-3.25, 1.52, 16.28], [-4.23, 4.18, 16.28], [-1.74, 5.1, 17.7], [-0.76, 2.44, 17.7], [-0.0, 4.33, 18.04], [-2.49, 1.67, 18.04], [-3.47, 3.13, 18.85], [-4.0, 0.47, 18.85], [-2.47, 4.62, 19.57], [-9.97, 1.96, 19.55], [-0.75, 3.85, 19.94], [-1.73, 1.2, 19.93], [-4.24, 2.16, 21.38], [-3.24, 4.77, 21.38], [-2.47, 1.46, 21.64], [-9.92, 4.01, 21.67], [-0.94, 0.17, 22.42], [-1.49, 2.88, 22.49], [-9.93, 1.67, 23.19], [-2.42, 4.47, 23.2], [-3.17, 1.0, 23.47], [-3.88, 3.62, 24.04], [-9.24, 3.52, 6.83], [-8.21, 0.87, 6.83], [-7.65, 2.64, 7.25], [-4.81, 5.3, 7.25], [-5.94, 1.43, 7.82], [-6.52, 4.09, 7.82], [-5.03, 2.93, 8.63], [-7.43, 0.27, 8.63], [-8.26, 2.19, 9.06], [-9.19, 4.85, 9.06], [-6.71, 0.43, 10.41], [-5.75, 3.09, 10.41], [-4.98, 4.99, 10.78], [-7.48, 2.33, 10.79], [-8.46, 3.79, 11.54], [-8.99, 1.13, 11.54], [-7.48, 5.26, 12.31], [-4.99, 2.6, 12.31], [-5.74, 4.5, 12.64], [-6.72, 1.84, 12.64], [-9.21, 2.76, 14.07], [-8.23, 0.1, 14.07], [-7.48, 2.0, 14.41], [-4.99, 4.66, 14.41], [-5.97, 0.81, 15.17], [-6.5, 3.47, 15.17], [-4.99, 2.28, 15.94], [-7.48, 4.94, 15.94], [-8.23, 1.52, 16.28], [-9.21, 4.18, 16.28], [-6.72, 5.1, 17.7], [-5.74, 2.44, 17.7], [-4.99, 4.33, 18.04], [-7.48, 1.67, 18.04], [-8.46, 3.12, 18.83], [-8.99, 0.47, 18.84], [-7.49, 4.61, 19.54], [-4.99, 1.95, 19.53], [-5.76, 3.83, 19.87], [-6.69, 1.17, 19.94], [-9.21, 2.09, 21.35], [-8.18, 4.71, 21.36], [-7.49, 1.29, 21.65], [-4.97, 4.0, 21.54], [-5.89, 0.03, 22.47], [-6.44, 2.77, 22.45], [-5.02, 1.56, 23.15], [-7.43, 4.2, 23.28], [-8.14, 0.82, 23.49], [-9.22, 3.47, 23.6], [-7.9, 3.44, 36.37], [-2.91, 4.58, 36.37], [-5.52, 4.71, 35.93], [-0.53, 3.31, 35.93], [-8.44, 0.68, 35.49], [-3.46, 2.02, 35.49], [-6.12, 2.0, 35.65], [-1.13, 0.7, 35.65], [-5.21, 3.36, 33.69], [-0.23, 4.66, 33.69], [-2.87, 4.69, 33.56], [-7.86, 3.32, 33.56], [-5.82, 0.66, 33.06], [-0.84, 2.04, 33.06], [-3.48, 1.94, 32.86], [-8.47, 0.76, 32.86], [-2.59, 3.4, 31.18], [-7.55, 4.62, 31.19], [-0.23, 4.69, 31.01], [-5.22, 3.33, 31.01], [-3.16, 0.67, 30.53], [-8.15, 2.03, 30.53], [-0.81, 1.96, 30.36], [-5.82, 0.73, 30.35], [-9.88, 3.39, 28.63], [-4.89, 4.63, 28.63], [-7.54, 4.67, 28.49], [-2.56, 3.32, 28.49], [-0.52, 0.66, 28.06], [-5.5, 2.05, 28.05], [-8.15, 1.99, 27.85], [-3.17, 0.74, 27.82], [-7.21, 3.43, 25.94], [-2.17, 4.63, 26.13], [-4.8, 4.55, 25.91], [-9.83, 3.38, 25.86], [-7.87, 0.68, 25.55], [-2.89, 2.04, 25.38], [-5.52, 1.79, 25.47], [-0.51, 0.79, 25.44]], "relaxed_positions_A": [[-4.25, 3.52, 6.83], [-3.22, 0.87, 6.83], [-2.67, 2.64, 7.25], [-9.79, 5.3, 7.25], [-0.96, 1.43, 7.82], [-1.53, 4.09, 7.82], [-0.04, 2.93, 8.63], [-2.45, 0.27, 8.63], [-3.27, 2.19, 9.06], [-4.2, 4.85, 9.06], [-1.72, 0.43, 10.41], [-0.77, 3.09, 10.41], [-9.97, 4.99, 10.78], [-2.49, 2.33, 10.79], [-3.47, 3.79, 11.54], [-4.01, 1.13, 11.54], [-2.49, 5.26, 12.31], [0.0, 2.6, 12.31], [-0.76, 4.5, 12.64], [-1.74, 1.84, 12.64], [-4.23, 2.76, 14.07], [-3.25, 0.1, 14.07], [-2.49, 2.0, 14.41], [0.0, 4.66, 14.41], [-0.98, 0.81, 15.17], [-1.51, 3.47, 15.17], [0.0, 2.28, 15.94], [-2.49, 4.94, 15.94], [-3.25, 1.52, 16.28], [-4.23, 4.18, 16.28], [-1.74, 5.1, 17.7], [-0.76, 2.44, 17.7], [0.0, 4.33, 18.04], [-2.49, 1.67, 18.04], [-3.47, 3.15, 18.82], [-4.0, 0.48, 18.82], [-2.47, 4.62, 19.59], [-9.96, 1.96, 19.57], [-0.74, 3.86, 19.92], [-1.74, 1.21, 19.91], [-4.23, 2.17, 21.35], [-3.28, 4.78, 21.35], [-2.46, 1.47, 21.66], [-9.9, 4.0, 21.7], [-0.95, 0.19, 22.39], [-1.48, 2.9, 22.45], [-9.91, 1.66, 23.23], [-2.43, 4.47, 23.16], [-3.17, 1.02, 23.46], [-3.84, 3.64, 24.06], [-9.24, 3.52, 6.83], [-8.21, 0.87, 6.83], [-7.65, 2.64, 7.25], [-4.81, 5.3, 7.25], [-5.94, 1.43, 7.82], [-6.52, 4.09, 7.82], [-5.03, 2.93, 8.63], [-7.43, 0.27, 8.63], [-8.26, 2.19, 9.06], [-9.19, 4.85, 9.06], [-6.71, 0.43, 10.41], [-5.75, 3.09, 10.41], [-4.98, 4.99, 10.78], [-7.48, 2.33, 10.79], [-8.46, 3.79, 11.54], [-8.99, 1.13, 11.54], [-7.48, 5.26, 12.31], [-4.99, 2.6, 12.31], [-5.74, 4.5, 12.64], [-6.72, 1.84, 12.64], [-9.21, 2.76, 14.07], [-8.23, 0.1, 14.07], [-7.48, 2.0, 14.41], [-4.99, 4.66, 14.41], [-5.97, 0.81, 15.17], [-6.5, 3.47, 15.17], [-4.99, 2.28, 15.94], [-7.48, 4.94, 15.94], [-8.23, 1.52, 16.28], [-9.21, 4.18, 16.28], [-6.72, 5.1, 17.7], [-5.74, 2.44, 17.7], [-4.99, 4.33, 18.04], [-7.48, 1.67, 18.04], [-8.46, 3.14, 18.78], [-8.99, 0.49, 18.79], [-7.5, 4.61, 19.55], [-4.99, 1.94, 19.55], [-5.76, 3.84, 19.85], [-6.7, 1.19, 19.92], [-9.19, 2.09, 21.32], [-8.19, 4.74, 21.3], [-7.48, 1.27, 21.68], [-5.01, 4.0, 21.55], [-5.9, 0.07, 22.43], [-6.43, 2.8, 22.43], [-5.02, 1.57, 23.18], [-7.41, 4.18, 23.41], [-8.14, 0.82, 23.47], [-9.22, 3.46, 23.55], [-7.99, 3.44, 36.42], [-3.01, 4.58, 36.42], [-5.61, 4.7, 35.98], [-0.63, 3.31, 35.98], [-8.54, 0.68, 35.54], [-3.55, 2.02, 35.54], [-6.21, 1.99, 35.7], [-1.23, 0.7, 35.7], [-5.31, 3.36, 33.74], [-0.32, 4.66, 33.74], [-2.97, 4.69, 33.61], [-7.95, 3.32, 33.61], [-5.92, 0.66, 33.11], [-0.93, 2.04, 33.11], [-3.58, 1.94, 32.91], [-8.56, 0.75, 32.91], [-2.68, 3.39, 31.23], [-7.64, 4.62, 31.24], [-0.33, 4.68, 31.06], [-5.31, 3.33, 31.06], [-3.26, 0.67, 30.58], [-8.24, 2.02, 30.58], [-0.9, 1.96, 30.41], [-5.91, 0.73, 30.4], [-9.93, 3.4, 28.68], [-4.94, 4.62, 28.68], [-7.58, 4.67, 28.5], [-2.6, 3.34, 28.53], [-0.54, 0.68, 28.09], [-5.51, 2.03, 28.11], [-8.16, 1.98, 27.9], [-3.19, 0.76, 27.86], [-7.22, 3.38, 25.99], [-2.17, 4.65, 26.15], [-4.81, 4.54, 25.95], [-9.83, 3.38, 25.9], [-7.87, 0.64, 25.6], [-2.9, 2.05, 25.37], [-5.53, 1.77, 25.49], [-0.51, 0.79, 25.45]], "largest_force_eV_per_A": 0.042}, "notes_on_the_results": {"warnings": ["The crystals have begun to react or mix, and the values include that. These atoms have lost at least half of their shortest bonds to their own crystal, and are bonded to the other: 1 O of Ga₂O₃ (from Ga to Hf)."]}, "run_times": ["structure search with the learned potential PET-MAD and D3 (140 atoms): 412 s on 16 vCPUs (AMD EPYC).", "r²SCAN+rVV10 potentials and edges of a bulk crystal in our DFT code (10 atoms): 5 s on 16 vCPUs (AMD EPYC).", "HSE06 band edges of a bulk crystal in our DFT code (10 atoms): 7 s on 16 vCPUs (AMD EPYC).", "r²SCAN+rVV10 relaxation of a slab in our DFT code, 3 runs (40 to 140 atoms): 80 to 850 s each on 16 vCPUs (AMD EPYC, Intel Xeon).", "r²SCAN+rVV10 single point of a slab in our DFT code, 3 runs (40 to 140 atoms): 82 to 533 s each on 16 vCPUs (AMD EPYC, Intel Xeon)."]}